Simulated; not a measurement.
{"formula": "Rb6GaAs3", "space_group": "P2_1/m", "property": "Bader charges", "method": {"name": "r²SCAN+rVV10, with Bader's analysis of the density", "program": "our DFT code", "known_error": "In our tests on over 100 crystals, our DFT code's and VASP's mean charges of an element differed by 0.01 e in the median, and by about 0.3 e at most, in perchlorates, where our DFT code's match a calculation with all the electrons."}, "notes": ["Sites are numbered by element in the order of the structure's list, and are given only where an element's atoms differ by 0.05 e or more.", "A Bader charge is not an oxidation state: in a salt it's usually smaller, and in an alloy it also counts how the atoms share the space.", "Our own script averages the atoms' charges, and gives any maximum of the density on a bond between two like atoms of a non-metal or metalloid to those atoms."], "caution": "The crystal's structure or ground state is in some doubt; see the notes after the results.", "values": {"mean_charges_e": {"Rb": 0.71, "Ga": 0.4, "As": -1.55}, "charges_of_unlike_sites_e": {"As1": -1.52, "As2": -1.59, "As3": -1.54}, "mean_basin_volumes_Å3": {"Rb": 29.3, "Ga": 21.8, "As": 46.6}}, "structure": {"cell": {"a": 9.973, "b": 5.916, "c": 11.64, "beta": 100.95}, "sites": [["Rb", "2e", 0.0407, 0.25, 0.0759], ["Rb", "2e", 0.0547, 0.25, 0.4544], ["Rb", "2e", 0.3658, 0.25, 0.9793], ["Rb", "2e", 0.3808, 0.25, 0.3262], ["Rb", "2e", 0.4074, 0.25, 0.6321], ["Rb", "2e", 0.7527, 0.25, 0.2214], ["Ga", "2e", 0.8241, 0.25, 0.7201], ["As", "2e", 0.0693, 0.25, 0.7703], ["As", "2e", 0.6837, 0.25, 0.8747], ["As", "2e", 0.7132, 0.25, 0.516]], "relaxed_in": "r²SCAN+rVV10", "starting_structure": "a guess, made by putting other elements into another crystal's structure, and relaxing or resizing it with learned potentials"}, "ground_state": {"method": "r²SCAN+rVV10", "program": "our DFT code", "energy_above_hull_meV_per_atom": 0, "magnetic_order": "none"}, "notes_on_the_results": {"notes": ["The remaining notes are on the crystal's structure and ground state.", "At its size, the gap in r²SCAN+rVV10 is typically 20 to 40% too narrow, by our tests, and can be under half the real one."]}, "run_times": {"this_property": ["Our DFT code, r²SCAN+rVV10 single point with Bader charges (20 atoms, 72 k-points): 29 s on 16 vCPUs (Intel Xeon)."]}}